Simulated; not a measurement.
{"formula": "V10Si6C", "space_group": "P-31m", "property": "plasma frequency and Fermi velocity", "method": {"name": "r²SCAN", "program": "The DFT code and BoltzTraP2 26.3.1", "known_error": "In our tests on 28 metals, its plasma frequencies missed the measured ones by 13% in the median and were mostly too high, most of all in the magnets Fe and FeSn, at 1.7 and 2.6 times the measured."}, "notes": ["BoltzTraP2 interpolated the bands from 860 irreducible k-points. The sums over the Fermi surface are at 300 K, without spin–orbit coupling. The plasma frequency is Drude's, unscreened. All electrons are taken to have one mean free path λ, which isn't calculated. Correlations that make electrons heavier are left out.", "These are the figures of the magnetic order that is given, and can change much with that order."], "caution": "The crystal's structure or ground state is in some doubt; see the notes after the results.", "structure": {"cell": {"a": 7.1, "c": 4.791}, "sites": [["V", "2c", "1/3", "2/3", 0], ["V", "2d", "1/3", "2/3", 0.5], ["V", "6k", 0.2377, 0, 0.2456], ["Si", "6k", 0.4016, 0, 0.7428], ["C", "1a", 0, 0, 0]], "relaxed_in": "r²SCAN", "starting_structure": "a guess, made by putting other elements into another crystal's structure, and relaxing or resizing it with learned potentials"}, "values": {"plasma_frequency_eV": 2.86, "rms_fermi_velocity_1e5_m_per_s": 2.28, "resistivity_times_mean_free_path_1e-16_ohm_m2": 14.8, "lowest_plasma_frequency_eV": 2.83, "highest_plasma_frequency_eV": 2.93, "resistivity_times_mean_free_path_along_best_axis_1e-16_ohm_m2": 14.7, "resistivity_times_mean_free_path_along_worst_axis_1e-16_ohm_m2": 14.8, "spin_polarisation_of_current_percent": -6}, "ground_state": {"method": "r²SCAN", "program": "dft", "energy_above_hull_meV_per_atom": 0, "magnetic_order": "ferromagnetic", "kind_of_order_is_decided_in_this_method": false}, "notes_on_the_results": {"notes": ["The plasma frequency is 2.83 eV in the ab plane and 2.93 along c, with a root mean square of 2.86.", "The resistivity times λ is 14.8 × 10⁻¹⁶ Ω m² in the ab plane and 14.7 along c, with a harmonic mean of 14.8.", "The mean plasma frequency is 1.96 eV for the majority spin and 2.08 eV for the minority spin, which add in squares. In these sums the two spins have 0.43 and 0.31 states per eV and atom, with root-mean-square velocities of 2.06 and 2.55 × 10⁵ m/s. With one relaxation time, the current's spin polarisation is 6%, in favour of the minority spin.", "The remaining notes are on the crystal's structure and ground state.", "The magnetic order is undecided, since the lowest states are too close to rank with confidence. DFT often gives a metal weak moments that the real one lacks, so this one's may not be real."]}, "run_times": {"this_property": ["r²SCAN single point with band energies, 8 runs (17 atoms, 539 k-points, spin-polarised): from 31 s (bands at 64 k-points) to 88 s (bands at 430 k-points) on 16 vCPUs (AMD EPYC), summing to 7.4 min.", "BoltzTraP2, band interpolation and Boltzmann transport, 4 runs (17 atoms): from 5 s (21 bands, 64 irreducible k-points) to 13 s (22 bands, 860 irreducible k-points) on 4 vCPUs (Intel Xeon), summing to 31 s.", "Together these used 2.0 vCPU-hours."]}}